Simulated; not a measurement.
{"material": "F-43m ZnSe(110) on Cm AlGa₃N₄(010) [wurtzite (11-20)]", "family": "junctions of semiconductors and insulators", "design": {"substrate": "AlGa3N4", "film": "ZnSe", "fit": 1}, "method": "One abrupt interface between two stoichiometric slabs in vacuum, at 0 K, with the film strained to the substrate. Indices are on the axes of each space group's standard setting. Each crystal was relaxed beforehand in r²SCAN+rVV10 in VASP. The learned potential PET-MAD ranked its faces and endings, and with D3 chose the arrangement, and but for magnetic metals and some other magnets set the film's thinning and inner displacements and each slab's far face, which DFT holds as they are. r²SCAN+rVV10 in our DFT code (PAW, 480 eV, dipole correction) relaxed up to 6 Å on each side of the interface, and the same atoms of each slab alone, for up to three pairs of endings. The values are those of the pair with the highest work of separation less the cost of its two cuts, which is the potential's less what the bare slabs gain in DFT. Band edges are those of the unstrained bulk crystals in HSE06, plus any spin–orbit shift from r²SCAN in VASP, lined up by the atoms' potentials in each slab's middle, and followed to the interface along any field there.", "check_against_measurements": {"summary": "The valence offsets were compared with published measurements on 103 pairs, whatever face was measured, and the conduction offsets on 40, many of them derived from measured gaps. They were 0.91 and 0.93 eV off (root mean square). Half of the valence offsets were within 0.38 eV, but 19 missed by over 1 eV, and the worst by 3.9 eV. Sorted afterwards, those with a face that is said to be made neutral by a partly filled plane, or with a warning of a field, did no better than predicting no change, and those with a gap of over 6 eV were about 1.2 eV off. The work and the dipole are unchecked. About a fifth of the library was added after this comparison: most of its magnets, ordered alloys and semimetals, every crystal of over 24 atoms, and those with Pr, Nd or a noble gas.", "properties": {"valence offset": {"bar": "missed, with a mean error in a change of 0.92 eV, against a bar of 0.35 and 1.76 for predicting no change", "least_change_taken_as_resolved": "0.95 eV"}, "conduction offset": {"bar": "missed, with a mean error in a change of 0.70 eV, against a bar of 0.35 and 1.42 for predicting no change", "least_change_taken_as_resolved": "0.95 eV"}}}, "known_limit": "Our DFT code often warns that a k-mesh, which is shifted off Γ, lacks the crystal's symmetry. For 107 bulk crystals with that warning, the HSE06 gaps were within 0.1 eV of VASP's. Its effect on the slabs is untested.", "warnings": ["AlGa₃N₄ is a small ordered cell, which stands for a crystal whose mixed atoms are usually disordered. Its gap and band edges may differ from a random one's by a few tenths of an eV.", "Nothing tests how far the two crystals would react in time, or whether this interface could be grown. Other faces, endings or oxygen contents can give very different values."], "caution": "Some of these results are doubtful; see the notes after them.", "substrate": {"formula": "AlGa3N4", "space_group": "Cm", "lattice_lengths_A": [11.642, 3.161, 5.475], "face": "(010)", "cells_in_the_ending": 1, "outer_planes_before_relaxing": "AlGa₃N₄, AlGa₃N₄ at 1.6 Å", "on_the_relaxed_bare_face": "each element's outermost atom lies at a depth of 0.0 Å for N, 0.2 Å for Ga and 0.3 Å for Al", "hse06_gap_eV": 3.73, "r2scan_rvv10_gap_without_spin_orbit_coupling_eV": 2.87, "spin_orbit_coupling_included": true, "bare_ionisation_energy_eV": 6.68, "bare_electron_affinity_eV": 2.95}, "film": {"formula": "ZnSe", "space_group": "F-43m", "lattice_lengths_A": [5.645, 5.645, 5.645], "face": "(110)", "cells_in_the_ending": 1, "outer_planes_before_relaxing": "ZnSe, ZnSe at 2.0 Å", "on_the_relaxed_bare_face": "each element's outermost atom lies at a depth of 0.0 Å for Se and 0.6 Å for Zn", "note": "The lattice lengths are the unstrained crystal's, and the bare levels the strained film's.", "hse06_gap_eV": 2.34, "r2scan_rvv10_gap_without_spin_orbit_coupling_eV": 1.87, "spin_orbit_coupling_included": true, "bare_ionisation_energy_eV": 6.15, "bare_electron_affinity_eV": 3.81}, "fit": "5 cells of ZnSe(110) on 2 of AlGa₃N₄(010), with [001] along [001], in 112.5 Å² and 292 atoms; the film is strained by +3.0% and −3.0% in the plane and +0.5% along its normal", "values": {"valence_offset_eV": 0.73, "conduction_offset_eV": -0.66, "work_of_separation_J_per_m2": 0.78, "shortest_distance_across_A": 1.96, "interface_dipole_eV": 0.2, "alignment": "straddling (type I), with the lower conduction edge in ZnSe and the higher valence edge in ZnSe"}, "standard_errors": {}, "definitions": {"valence_offset_eV": "The film's valence edge less the substrate's.", "conduction_offset_eV": "The film's conduction edge less the substrate's.", "work_of_separation_J_per_m2": "The energy to part the interface into two relaxed slabs, with the film still strained.", "shortest_distance_across_A": "The shortest distance between an atom of the substrate and one of the film.", "interface_dipole_eV": "How far joining raises the film's levels against the substrate's, from where a common vacuum level puts them."}, "search": ["the learned potential PET-MAD, with D3's dispersion, relaxed 32 placings, and has a work of separation of 0.79 J/m² for this one", "AlGa₃N₄ ends, before relaxing and in one cell of its face, in AlGa₃N₄, AlGa₃N₄ at 1.6 Å", "ZnSe ends, before relaxing and in one cell of its face, in ZnSe, ZnSe at 2.0 Å", "AlGa₃N₄'s indices are on its ordered cell's axes, and its (010) is the (11-20) face of its parent wurtzite"], "other_endings": [], "bonding": "shortest distance across 1.96 Å (Zn–N, the film's atom first); contacts within 1.17 times their covalent radii and 0.7 Å of both atoms' shortest: Zn–N 3.6 per nm² at 1.96–2.04 Å, Se–Ga 2.7 per nm² at 2.51–2.72 Å, Se–Al 0.9 per nm² at 2.53 Å, Zn–Ga 0.9 per nm² at 2.66 Å", "structure": {"cell_A": [[5.475, 0.0, 0.0], [0.002, 20.548, 0.0], [0.0, 0.0, 51.2]], "symbols": "Ga Ga Ga Al N N N N Ga Ga Ga Al N N N N Ga Ga Ga Al N N N N Ga Ga Ga Al N N N N Ga Ga Ga Al N N N N Ga Ga Ga Al N N N N Ga Ga Ga Al N N N N Ga Ga Ga Al N N N N Ga Ga Ga Al N N N N Ga Ga Ga Al N N N N Ga Ga Ga Al N N N N Ga Ga Ga Al N N N N Ga Ga Ga Al N N N N Ga Ga Ga Al N N N N Ga Ga Ga Al N N N N Ga Ga Ga Al N N N N Ga Ga Ga Al N N N N Ga Ga Ga Al N N N N Ga Ga Ga Al N N N N Ga Ga Ga Al N N N N Ga Ga Ga Al N N N N Ga Ga Ga Al N N N N Ga Ga Ga Al N N N N Ga Ga Ga Al N N N N Zn Se Zn Se Zn Se Zn Se Zn Se Zn Se Zn Se Zn Se Zn Se Zn Se Zn Se Zn Se Zn Se Zn Se Zn Se Zn Se Zn Se Zn Se Zn Se Zn Se Zn Se Zn Se Zn Se Zn Se Zn Se Zn Se Zn Se Zn Se Zn Se Zn Se Zn Se Zn Se Zn Se Zn Se Zn Se Zn Se Zn Se Zn Se Zn Se Zn Se Zn Se Zn Se Zn Se Zn Se Zn Se Zn Se Zn Se Zn Se Zn Se Zn Se", "substrate_atoms": 192, "positions_from_the_learned_potential_A": [[2.54, 5.03, 7.06], [1.08, 2.45, 7.07], [2.56, 20.45, 7.06], [1.09, 7.61, 7.09], [2.76, 3.22, 6.92], [0.88, 0.65, 6.81], [2.71, 8.36, 6.86], [0.9, 5.85, 6.85], [5.45, 10.28, 8.38], [3.67, 7.72, 8.39], [5.46, 5.15, 8.38], [3.66, 2.59, 8.41], [0.04, 8.32, 8.44], [3.65, 5.78, 8.42], [5.44, 3.2, 8.43], [3.65, 0.69, 8.42], [2.73, 5.14, 10.03], [0.92, 2.58, 10.03], [2.74, 0.01, 10.03], [0.92, 7.72, 10.03], [2.78, 3.17, 10.02], [0.9, 0.63, 10.0], [2.71, 8.34, 10.01], [0.91, 5.81, 10.0], [5.48, 10.27, 11.59], [3.65, 7.72, 11.59], [0.01, 5.16, 11.59], [3.65, 2.59, 11.59], [0.04, 8.31, 11.59], [3.65, 5.77, 11.59], [5.44, 3.21, 11.59], [3.66, 0.69, 11.59], [2.74, 5.14, 13.17], [0.91, 2.58, 13.17], [2.75, 0.02, 13.17], [0.92, 7.72, 13.17], [2.78, 3.17, 13.17], [0.91, 0.64, 13.17], [2.7, 8.34, 13.17], [0.92, 5.83, 13.17], [5.48, 10.27, 14.75], [3.65, 7.72, 14.75], [0.01, 5.16, 14.75], [3.65, 2.59, 14.75], [0.04, 8.31, 14.75], [3.65, 5.77, 14.75], [5.44, 3.21, 14.75], [3.66, 0.69, 14.75], [2.74, 5.14, 16.33], [0.91, 2.58, 16.33], [2.75, 0.02, 16.33], [0.92, 7.72, 16.33], [2.78, 3.17, 16.33], [0.91, 0.64, 16.33], [2.7, 8.34, 16.33], [0.92, 5.83, 16.33], [5.48, 10.27, 17.91], [3.65, 7.72, 17.91], [0.01, 5.16, 17.91], [3.65, 2.59, 17.91], [0.04, 8.31, 17.91], [3.65, 5.77, 17.91], [5.44, 3.21, 17.91], [3.66, 0.69, 17.91], [2.74, 5.14, 19.49], [0.92, 2.59, 19.49], [2.75, 0.02, 19.49], [0.91, 7.72, 19.48], [2.77, 3.18, 19.48], [0.93, 0.64, 19.48], [2.7, 8.35, 19.48], [0.93, 5.82, 19.49], [5.47, 10.28, 21.08], [3.65, 7.73, 21.04], [0.01, 5.15, 21.04], [3.65, 2.59, 21.05], [0.03, 8.31, 21.03], [3.66, 5.78, 21.09], [5.43, 3.2, 21.05], [3.67, 0.68, 21.08], [2.74, 5.11, 22.67], [0.87, 2.61, 22.69], [2.75, 0.04, 22.67], [0.87, 7.74, 22.63], [2.72, 3.17, 22.62], [0.95, 0.67, 22.64], [2.65, 8.33, 22.63], [0.95, 5.84, 22.63], [5.39, 10.2, 24.18], [3.73, 7.59, 24.01], [5.42, 5.07, 24.02], [3.67, 2.57, 24.12], [5.38, 8.36, 24.06], [3.68, 5.73, 24.28], [5.33, 3.26, 24.14], [3.74, 0.73, 24.21], [2.54, 15.3, 7.06], [1.08, 12.72, 7.07], [2.56, 10.17, 7.06], [1.09, 17.89, 7.09], [2.76, 13.49, 6.92], [0.88, 10.92, 6.81], [2.71, 18.64, 6.86], [0.9, 16.13, 6.85], [5.45, 0.0, 8.38], [3.67, 17.99, 8.39], [5.46, 15.43, 8.38], [3.67, 12.86, 8.41], [0.04, 18.6, 8.44], [3.65, 16.06, 8.42], [5.44, 13.48, 8.43], [3.65, 10.96, 8.42], [2.73, 15.41, 10.03], [0.92, 12.86, 10.03], [2.74, 10.29, 10.03], [0.92, 17.99, 10.03], [2.78, 13.45, 10.02], [0.9, 10.91, 10.0], [2.71, 18.61, 10.01], [0.91, 16.09, 10.0], [5.48, 20.55, 11.59], [3.65, 17.99, 11.59], [0.01, 15.43, 11.59], [3.65, 12.86, 11.59], [0.04, 18.59, 11.59], [3.65, 16.05, 11.59], [5.44, 13.48, 11.59], [3.66, 10.96, 11.59], [2.74, 15.41, 13.17], [0.92, 12.86, 13.17], [2.75, 10.29, 13.17], [0.92, 18.0, 13.17], [2.78, 13.45, 13.17], [0.91, 10.91, 13.17], [2.7, 18.62, 13.17], [0.92, 16.1, 13.17], [5.48, 20.55, 14.75], [3.65, 17.99, 14.75], [0.01, 15.43, 14.75], [3.65, 12.86, 14.75], [0.04, 18.59, 14.75], [3.65, 16.05, 14.75], [5.44, 13.48, 14.75], [3.66, 10.96, 14.75], [2.74, 15.41, 16.33], [0.92, 12.86, 16.33], [2.75, 10.29, 16.33], [0.92, 18.0, 16.33], [2.78, 13.45, 16.33], [0.91, 10.91, 16.33], [2.7, 18.62, 16.33], [0.92, 16.1, 16.33], [5.48, 20.55, 17.91], [3.65, 17.99, 17.91], [0.01, 15.43, 17.91], [3.65, 12.86, 17.91], [0.04, 18.59, 17.91], [3.65, 16.05, 17.91], [5.44, 13.48, 17.91], [3.66, 10.96, 17.91], [2.75, 15.42, 19.51], [0.92, 12.86, 19.48], [2.75, 10.3, 19.49], [0.92, 17.99, 19.48], [2.78, 13.46, 19.49], [0.91, 10.92, 19.5], [2.7, 18.62, 19.48], [0.92, 16.09, 19.51], [0.01, 20.55, 21.04], [3.65, 18.0, 21.05], [0.02, 15.43, 21.09], [3.66, 12.86, 21.04], [0.03, 18.59, 21.03], [3.65, 16.05, 21.13], [5.44, 13.48, 21.07], [3.65, 10.96, 21.08], [2.76, 15.45, 22.76], [0.93, 12.84, 22.62], [2.75, 10.28, 22.7], [0.87, 18.0, 22.63], [2.77, 13.49, 22.65], [0.93, 10.92, 22.67], [2.63, 18.65, 22.59], [0.94, 16.1, 22.7], [5.39, 20.44, 23.99], [3.65, 18.04, 24.07], [5.46, 15.45, 24.23], [3.82, 12.7, 23.94], [5.39, 18.63, 24.06], [3.7, 16.15, 24.34], [5.41, 13.51, 24.17], [3.68, 10.96, 24.22], [5.45, 10.96, 43.78], [4.38, 13.01, 44.39], [3.13, 8.9, 42.3], [1.77, 10.96, 42.21], [0.37, 10.95, 40.2], [4.49, 8.9, 40.24], [3.12, 8.89, 38.22], [1.77, 10.95, 38.22], [0.38, 10.95, 36.21], [4.51, 8.89, 36.21], [3.12, 8.89, 34.2], [1.77, 10.95, 34.2], [0.38, 10.95, 32.2], [4.51, 8.89, 32.2], [3.0, 8.89, 30.3], [1.69, 10.96, 30.18], [0.06, 11.05, 28.37], [4.38, 8.89, 28.3], [2.7, 8.93, 26.64], [1.23, 10.77, 26.25], [5.45, 15.07, 43.78], [4.38, 17.12, 44.39], [3.13, 13.01, 42.3], [1.77, 15.07, 42.21], [0.37, 15.06, 40.2], [4.49, 13.01, 40.24], [3.12, 13.0, 38.22], [1.77, 15.06, 38.22], [0.38, 15.06, 36.21], [4.51, 13.0, 36.21], [3.12, 13.0, 34.2], [1.77, 15.06, 34.2], [0.38, 15.06, 32.2], [4.51, 13.0, 32.2], [3.11, 12.99, 30.19], [1.78, 15.05, 30.24], [0.13, 14.95, 28.49], [4.21, 13.03, 28.03], [0.94, 13.03, 25.77], [1.31, 15.27, 26.36], [5.45, 19.18, 43.78], [4.37, 0.68, 44.39], [3.13, 17.12, 42.3], [1.77, 19.18, 42.21], [0.37, 19.17, 40.2], [4.49, 17.12, 40.24], [3.12, 17.11, 38.22], [1.77, 19.16, 38.22], [0.38, 19.16, 36.21], [4.51, 17.11, 36.21], [3.12, 17.11, 34.2], [1.77, 19.16, 34.2], [0.38, 19.16, 32.2], [4.51, 17.11, 32.2], [3.07, 17.16, 30.22], [1.8, 19.21, 30.18], [0.57, 19.05, 28.06], [4.51, 17.09, 28.26], [3.25, 16.61, 26.27], [2.16, 18.98, 26.16], [5.44, 2.74, 43.78], [4.38, 4.79, 44.39], [3.13, 0.68, 42.3], [1.77, 2.74, 42.21], [0.37, 2.73, 40.2], [4.49, 0.68, 40.24], [3.12, 0.67, 38.22], [1.77, 2.73, 38.22], [0.38, 2.73, 36.21], [4.51, 0.67, 36.21], [3.12, 0.67, 34.2], [1.77, 2.73, 34.2], [0.38, 2.73, 32.2], [4.51, 0.67, 32.2], [3.26, 0.68, 30.07], [1.83, 2.71, 30.15], [0.55, 2.76, 28.04], [4.78, 0.64, 28.07], [3.28, 0.54, 26.16], [2.22, 2.8, 26.18], [5.44, 6.85, 43.78], [4.38, 8.9, 44.39], [3.13, 4.79, 42.3], [1.77, 6.85, 42.21], [0.37, 6.84, 40.2], [4.49, 4.79, 40.24], [3.12, 4.78, 38.22], [1.77, 6.84, 38.22], [0.38, 6.84, 36.21], [4.51, 4.78, 36.21], [3.12, 4.78, 34.2], [1.77, 6.84, 34.2], [0.38, 6.84, 32.2], [4.51, 4.78, 32.2], [3.19, 4.74, 30.13], [1.78, 6.8, 30.23], [0.36, 6.87, 28.28], [4.61, 4.8, 28.12], [3.16, 5.08, 26.14], [1.55, 6.88, 26.19]], "relaxed_positions_A": [[2.54, 5.03, 7.06], [1.08, 2.45, 7.07], [2.56, 20.45, 7.06], [1.09, 7.61, 7.09], [2.76, 3.22, 6.92], [0.88, 0.65, 6.81], [2.71, 8.36, 6.86], [0.9, 5.85, 6.85], [5.45, 10.28, 8.38], [3.67, 7.72, 8.39], [5.46, 5.15, 8.38], [3.66, 2.59, 8.41], [0.04, 8.32, 8.44], [3.65, 5.78, 8.42], [5.44, 3.2, 8.43], [3.65, 0.69, 8.42], [2.73, 5.14, 10.03], [0.92, 2.58, 10.03], [2.74, 0.01, 10.03], [0.92, 7.72, 10.03], [2.78, 3.17, 10.02], [0.9, 0.63, 10.0], [2.71, 8.34, 10.01], [0.91, 5.81, 10.0], [5.48, 10.27, 11.59], [3.65, 7.72, 11.59], [0.01, 5.16, 11.59], [3.65, 2.59, 11.59], [0.04, 8.31, 11.59], [3.65, 5.77, 11.59], [5.44, 3.21, 11.59], [3.66, 0.69, 11.59], [2.74, 5.14, 13.17], [0.91, 2.58, 13.17], [2.75, 0.02, 13.17], [0.92, 7.72, 13.17], [2.78, 3.17, 13.17], [0.91, 0.64, 13.17], [2.7, 8.34, 13.17], [0.92, 5.83, 13.17], [5.48, 10.27, 14.75], [3.65, 7.72, 14.75], [0.01, 5.16, 14.75], [3.65, 2.59, 14.75], [0.04, 8.31, 14.75], [3.65, 5.77, 14.75], [5.44, 3.21, 14.75], [3.66, 0.69, 14.75], [2.74, 5.14, 16.33], [0.91, 2.58, 16.33], [2.75, 0.02, 16.33], [0.92, 7.72, 16.33], [2.78, 3.17, 16.33], [0.91, 0.64, 16.33], [2.7, 8.34, 16.33], [0.92, 5.83, 16.33], [5.48, 10.27, 17.91], [3.65, 7.72, 17.91], [0.01, 5.16, 17.91], [3.65, 2.59, 17.91], [0.04, 8.31, 17.91], [3.65, 5.77, 17.91], [5.44, 3.21, 17.91], [3.66, 0.69, 17.91], [2.74, 5.14, 19.5], [0.91, 2.58, 19.49], [2.75, 0.02, 19.5], [0.91, 7.72, 19.48], [2.77, 3.18, 19.48], [0.92, 0.64, 19.48], [2.7, 8.35, 19.48], [0.93, 5.82, 19.49], [5.47, 10.27, 21.08], [3.64, 7.72, 21.05], [0.01, 5.14, 21.05], [3.65, 2.59, 21.06], [0.02, 8.32, 21.03], [3.66, 5.78, 21.09], [5.43, 3.2, 21.04], [3.67, 0.68, 21.08], [2.74, 5.11, 22.68], [0.87, 2.61, 22.69], [2.75, 0.04, 22.68], [0.87, 7.73, 22.64], [2.72, 3.17, 22.61], [0.95, 0.68, 22.64], [2.64, 8.33, 22.64], [0.95, 5.84, 22.63], [5.39, 10.19, 24.19], [3.71, 7.6, 24.04], [5.43, 5.08, 24.05], [3.67, 2.58, 24.13], [5.36, 8.35, 24.05], [3.68, 5.73, 24.29], [5.34, 3.27, 24.13], [3.74, 0.73, 24.21], [2.54, 15.3, 7.06], [1.08, 12.72, 7.07], [2.56, 10.17, 7.06], [1.09, 17.89, 7.09], [2.76, 13.49, 6.92], [0.88, 10.92, 6.81], [2.71, 18.64, 6.86], [0.9, 16.13, 6.85], [5.45, 0.0, 8.38], [3.67, 17.99, 8.39], [5.46, 15.43, 8.38], [3.67, 12.86, 8.41], [0.04, 18.6, 8.44], [3.65, 16.06, 8.42], [5.44, 13.48, 8.43], [3.65, 10.96, 8.42], [2.73, 15.41, 10.03], [0.92, 12.86, 10.03], [2.74, 10.29, 10.03], [0.92, 17.99, 10.03], [2.78, 13.45, 10.02], [0.9, 10.91, 10.0], [2.71, 18.61, 10.01], [0.91, 16.09, 10.0], [5.48, 20.55, 11.59], [3.65, 17.99, 11.59], [0.01, 15.43, 11.59], [3.65, 12.86, 11.59], [0.04, 18.59, 11.59], [3.65, 16.05, 11.59], [5.44, 13.48, 11.59], [3.66, 10.96, 11.59], [2.74, 15.41, 13.17], [0.92, 12.86, 13.17], [2.75, 10.29, 13.17], [0.92, 18.0, 13.17], [2.78, 13.45, 13.17], [0.91, 10.91, 13.17], [2.7, 18.62, 13.17], [0.92, 16.1, 13.17], [5.48, 20.55, 14.75], [3.65, 17.99, 14.75], [0.01, 15.43, 14.75], [3.65, 12.86, 14.75], [0.04, 18.59, 14.75], [3.65, 16.05, 14.75], [5.44, 13.48, 14.75], [3.66, 10.96, 14.75], [2.74, 15.41, 16.33], [0.92, 12.86, 16.33], [2.75, 10.29, 16.33], [0.92, 18.0, 16.33], [2.78, 13.45, 16.33], [0.91, 10.91, 16.33], [2.7, 18.62, 16.33], [0.92, 16.1, 16.33], [5.48, 20.55, 17.91], [3.65, 17.99, 17.91], [0.01, 15.43, 17.91], [3.65, 12.86, 17.91], [0.04, 18.59, 17.91], [3.65, 16.05, 17.91], [5.44, 13.48, 17.91], [3.66, 10.96, 17.91], [2.75, 15.42, 19.52], [0.91, 12.85, 19.49], [2.75, 10.3, 19.5], [0.92, 17.99, 19.48], [2.77, 13.46, 19.49], [0.91, 10.92, 19.49], [2.7, 18.62, 19.48], [0.92, 16.09, 19.51], [0.01, 20.55, 21.05], [3.64, 18.0, 21.06], [0.02, 15.44, 21.1], [3.66, 12.86, 21.04], [0.02, 18.59, 21.02], [3.65, 16.05, 21.13], [5.45, 13.48, 21.06], [3.65, 10.96, 21.08], [2.76, 15.45, 22.77], [0.93, 12.84, 22.63], [2.75, 10.28, 22.7], [0.86, 18.0, 22.63], [2.77, 13.49, 22.65], [0.93, 10.92, 22.66], [2.63, 18.65, 22.59], [0.94, 16.1, 22.7], [5.4, 20.45, 24.01], [3.64, 18.05, 24.09], [5.47, 15.46, 24.25], [3.81, 12.71, 23.96], [5.37, 18.64, 24.05], [3.7, 16.15, 24.35], [5.41, 13.52, 24.16], [3.68, 10.96, 24.22], [5.45, 10.95, 43.79], [4.38, 13.01, 44.4], [3.13, 8.9, 42.32], [1.77, 10.95, 42.22], [0.37, 10.95, 40.21], [4.49, 8.89, 40.25], [3.12, 8.89, 38.23], [1.77, 10.94, 38.23], [0.38, 10.94, 36.22], [4.51, 8.89, 36.22], [3.12, 8.89, 34.21], [1.77, 10.94, 34.21], [0.38, 10.94, 32.21], [4.51, 8.89, 32.21], [3.0, 8.88, 30.31], [1.69, 10.95, 30.19], [0.05, 11.04, 28.38], [4.38, 8.88, 28.31], [2.72, 8.94, 26.63], [1.23, 10.77, 26.25], [5.45, 15.06, 43.79], [4.38, 17.12, 44.4], [3.13, 13.01, 42.32], [1.77, 15.06, 42.22], [0.37, 15.06, 40.21], [4.49, 13.0, 40.25], [3.12, 13.0, 38.23], [1.77, 15.05, 38.23], [0.38, 15.05, 36.22], [4.51, 13.0, 36.22], [3.12, 13.0, 34.21], [1.77, 15.05, 34.21], [0.38, 15.05, 32.21], [4.51, 13.0, 32.21], [3.1, 12.98, 30.2], [1.78, 15.05, 30.25], [0.13, 14.94, 28.5], [4.21, 13.02, 28.04], [0.94, 13.03, 25.77], [1.32, 15.27, 26.36], [5.45, 19.17, 43.79], [4.38, 0.68, 44.4], [3.13, 17.12, 42.32], [1.78, 19.17, 42.22], [0.37, 19.17, 40.21], [4.49, 17.11, 40.25], [3.12, 17.1, 38.23], [1.77, 19.16, 38.23], [0.38, 19.16, 36.22], [4.51, 17.1, 36.22], [3.12, 17.1, 34.21], [1.77, 19.16, 34.21], [0.38, 19.16, 32.21], [4.51, 17.1, 32.21], [3.07, 17.16, 30.24], [1.8, 19.21, 30.19], [0.57, 19.05, 28.08], [4.51, 17.09, 28.28], [3.27, 16.61, 26.28], [2.15, 18.97, 26.17], [5.44, 2.73, 43.79], [4.38, 4.79, 44.4], [3.13, 0.68, 42.32], [1.77, 2.73, 42.22], [0.37, 2.73, 40.21], [4.49, 0.67, 40.25], [3.12, 0.67, 38.23], [1.77, 2.72, 38.23], [0.38, 2.72, 36.22], [4.51, 0.67, 36.22], [3.12, 0.67, 34.21], [1.77, 2.72, 34.21], [0.38, 2.72, 32.21], [4.51, 0.67, 32.21], [3.26, 0.67, 30.08], [1.83, 2.7, 30.16], [0.55, 2.76, 28.06], [4.78, 0.63, 28.09], [3.28, 0.53, 26.16], [2.22, 2.8, 26.19], [5.45, 6.84, 43.79], [4.38, 8.9, 44.4], [3.13, 4.79, 42.32], [1.77, 6.84, 42.22], [0.37, 6.84, 40.21], [4.49, 4.78, 40.25], [3.12, 4.78, 38.23], [1.77, 6.83, 38.23], [0.38, 6.83, 36.22], [4.51, 4.78, 36.22], [3.12, 4.78, 34.21], [1.77, 6.83, 34.21], [0.38, 6.83, 32.21], [4.51, 4.78, 32.21], [3.19, 4.73, 30.14], [1.79, 6.79, 30.24], [0.36, 6.86, 28.3], [4.61, 4.8, 28.12], [3.16, 5.09, 26.15], [1.55, 6.89, 26.2]], "largest_force_eV_per_A": 0.06}, "notes_on_the_results": {"warnings": ["The joined cell has rearranged, moving an atom of Zn in ZnSe by 2.2 Å, and another search could end elsewhere."]}, "run_times": ["structure search with the learned potential PET-MAD and D3 (292 atoms): 639 s on 16 vCPUs (AMD EPYC).", "r²SCAN+rVV10 potentials and edges of a bulk crystal in our DFT code, 2 runs (2 to 8 atoms): 5 to 8 s each on 16 vCPUs (Intel Xeon).", "HSE06 band edges of a bulk crystal in our DFT code, 2 runs (2 to 8 atoms): 6 to 14 s each on 16 vCPUs (AMD EPYC, Intel Xeon).", "r²SCAN+rVV10 relaxation of a slab in our DFT code (292 atoms): 848 s on 60 vCPUs (Intel Xeon).", "r²SCAN+rVV10 single point of a slab in our DFT code (292 atoms): 392 s on 60 vCPUs (Intel Xeon).", "r²SCAN+rVV10 relaxation of a slab in our DFT code, 2 runs (100 to 192 atoms): 95 to 238 s each on 16 vCPUs (AMD EPYC).", "r²SCAN+rVV10 single point of a slab in our DFT code, 2 runs (100 to 192 atoms): 117 to 124 s each on 16 vCPUs (AMD EPYC)."]}